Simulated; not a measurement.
{"formula": "Mn3PSe8", "space_group": "R-3m", "property": "altermagnetism and spin splitting", "method": {"name": "r²SCAN+rVV10", "program": "dft", "known_error": "Its classing of a given order agreed with a second analysis for all 137 antiferromagnets in our tests, so it is as sure as the calculated order and structure."}, "notes": ["The remaining notes are on the crystal's structure and ground state.", "r²SCAN+rVV10 can choose the wrong magnetic order, or give one to a crystal that really has none."], "caution": "The crystal's structure or ground state is in some doubt; see the notes after the results.", "structure": {"cell": {"a": 7.059, "c": 17.889}, "sites": [["Mn", "9d", 0.5, 0, 0.5], ["P", "3b", 0, 0, 0.5], ["Se", "6c", 0, 0, 0.2451], ["Se", "18h", 0.1665, 0.8335, 0.0894]], "relaxed_in": "r²SCAN+rVV10", "starting_structure": "a guess, made by putting other elements into another crystal's structure, and relaxing or resizing it with learned potentials"}, "values": {"is_altermagnet": false, "largest_spin_moment_within_a_sphere_μB": 3.08}, "ground_state": {"method": "r²SCAN+rVV10", "program": "dft", "energy_above_hull_meV_per_atom": 34, "magnetic_order": "antiferromagnetic"}, "notes_on_the_results": {"notes": ["In the calculated order, spins are parallel out to 6.11 Å, and opposed in all of the Mn–Mn pairs at 6.30 Å and in none at 7.06 Å. The real crystal's pattern can be another.", "It isn't an altermagnet, since a translation takes one spin's atoms to the other's, which makes the two spins' bands the same at every k-point. None of the orders that were searched is one.", "The remaining notes are on the crystal's structure and ground state.", "Calculated moments can open a gap as narrow as this crystal's in one that is really a metal, as r²SCAN's do in TaSe₂, though a real gap may also be wider."]}}